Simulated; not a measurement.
{"series": "Wet etching by OH⁻, with 1 further water molecule: Si(SiH₃)–SiH₃, with OH or F on the centre", "what_changes": "the number of F groups on the centre", "about": "These values are gathered from the members' own records, and the series may have further members that aren't given here. A pair of members is compared in the methods that have both. The methods disagree on it if two put it in opposite orders, each by more than any stated margin, and it's otherwise too close to tell if one is within that margin. Signs are counted likewise. A percentage is null where the mean size is within the margin. Agreement between methods doesn't show that they're right.", "quantities": [{"quantity": "the free-energy barrier at 25 °C, in kJ/mol, as the largest rise from the separate reactants, their complex or an intermediate", "methods_and_checks": ["Each cluster is a free molecule, whose name gives the bond that breaks after a dash, or as atoms 1 and 2 of its SMILES, and one step's rate isn't a film's etch rate. The functionals' values are def2-TZVPD single points by PySCF 2.15.1, in SMD water unless another continuum is named, on B3LYP-D4's structures, which a learned potential proposed, and with B3LYP-D4's vibrations. Any CCSD(T) is Psi4 1.11's DLPNO, with MP2's correction to the basis limit and ωB97M-V's solvation. The separate reactants are the cluster alone, and the etchant with its waters, each at 1 mol/L but for water, which is pure. Every method's barrier is along the path whose top is the lowest found by ωB97M-V, though it may start from a minimum beside that path, and every method's highest free energy is on that same path, which needn't be the lowest by the other methods. These calculations missed their check against measurements. ωB97M-V's barriers are 13 kJ/mol (17%) off on average for molecules in water, and order 49 of 53 clearly different pairs rightly, but its differences are about as far off as the measured ones are large. Against films' etch rates it's 27 kJ/mol (30%) off for Si, Ge and their compounds, and 44 (54%) too low for metals' oxides. It orders only 24 of 35 clear pairs of films rightly, and wrongly makes nitride faster than silica in dilute HF, and Ge slower than Si in H₂O₂.", "The continuum alone hydrates a small ion too weakly, so with few waters the separate reactants lie too high, by tens of kJ/mol where there are none, and the levels above them are too low. The barrier can still be much higher, with so little water to carry a proton or hydrate the group that leaves.", "Water's own path also runs in such a bath, so a barrier above water's doesn't mean that this etchant slows the step."], "members": [{"member": "Si(SiH₃)(OH)₂–SiH₃", "note": "Associative.", "ωB97M-V": 42.4, "PBE0-D3(BJ)": 46.9, "r²SCAN-D4": 43.6, "LC-ωPBE-D3(BJ)": 41.9, "CCSD(T)": 50.1, "ωB97M-V in C-PCM": 39.5}, {"member": "Si(SiH₃)F₂–SiH₃", "note": "Associative.", "ωB97M-V": 39.0, "PBE0-D3(BJ)": 39.4, "r²SCAN-D4": 40.3, "LC-ωPBE-D3(BJ)": 55.8, "CCSD(T)": 36.6, "ωB97M-V in C-PCM": 32.6}], "agreement": {"margin": 4.0, "all methods": {"on_each_member's_sign": {"agree": 2, "disagree": 0}, "on_each_pair's_order": {"agree": 0, "disagree": 1}}, "PBE0-D3(BJ) against ωB97M-V": {"on_each_member's_sign": {"agree": 2, "disagree": 0}, "on_each_pair's_order": {"agree": 0, "disagree": 0, "too_close_to_tell": 1}, "mean_difference": 2.45, "mean_absolute_difference_as_percent_of_the_mean_size": 6.0, "mean_absolute_difference_in_changes_between_members_as_percent_of_their_mean_size": null}, "r²SCAN-D4 against ωB97M-V": {"on_each_member's_sign": {"agree": 2, "disagree": 0}, "on_each_pair's_order": {"agree": 0, "disagree": 0, "too_close_to_tell": 1}, "mean_difference": 1.25, "mean_absolute_difference_as_percent_of_the_mean_size": 3.1, "mean_absolute_difference_in_changes_between_members_as_percent_of_their_mean_size": null}, "LC-ωPBE-D3(BJ) against ωB97M-V": {"on_each_member's_sign": {"agree": 2, "disagree": 0}, "on_each_pair's_order": {"agree": 0, "disagree": 0, "too_close_to_tell": 1}, "mean_difference": 8.15, "mean_absolute_difference_as_percent_of_the_mean_size": 21.3, "mean_absolute_difference_in_changes_between_members_as_percent_of_their_mean_size": null}, "CCSD(T) against ωB97M-V": {"on_each_member's_sign": {"agree": 2, "disagree": 0}, "on_each_pair's_order": {"agree": 0, "disagree": 0, "too_close_to_tell": 1}, "mean_difference": 2.65, "mean_absolute_difference_as_percent_of_the_mean_size": 12.4, "mean_absolute_difference_in_changes_between_members_as_percent_of_their_mean_size": null}, "ωB97M-V in C-PCM against ωB97M-V": {"on_each_member's_sign": {"agree": 2, "disagree": 0}, "on_each_pair's_order": {"agree": 0, "disagree": 0, "too_close_to_tell": 1}, "mean_difference": -4.65, "mean_absolute_difference_as_percent_of_the_mean_size": 11.4, "mean_absolute_difference_in_changes_between_members_as_percent_of_their_mean_size": null}}}, {"quantity": "the path's highest free energy above the separate reactants at 25 °C, in kJ/mol", "methods_and_checks": ["Each cluster is a free molecule, whose name gives the bond that breaks after a dash, or as atoms 1 and 2 of its SMILES, and one step's rate isn't a film's etch rate. The functionals' values are def2-TZVPD single points by PySCF 2.15.1, in SMD water unless another continuum is named, on B3LYP-D4's structures, which a learned potential proposed, and with B3LYP-D4's vibrations. Any CCSD(T) is Psi4 1.11's DLPNO, with MP2's correction to the basis limit and ωB97M-V's solvation. The separate reactants are the cluster alone, and the etchant with its waters, each at 1 mol/L but for water, which is pure. Every method's barrier is along the path whose top is the lowest found by ωB97M-V, though it may start from a minimum beside that path, and every method's highest free energy is on that same path, which needn't be the lowest by the other methods. These calculations missed their check against measurements. ωB97M-V's barriers are 13 kJ/mol (17%) off on average for molecules in water, and order 49 of 53 clearly different pairs rightly, but its differences are about as far off as the measured ones are large. Against films' etch rates it's 27 kJ/mol (30%) off for Si, Ge and their compounds, and 44 (54%) too low for metals' oxides. It orders only 24 of 35 clear pairs of films rightly, and wrongly makes nitride faster than silica in dilute HF, and Ge slower than Si in H₂O₂.", "The continuum alone hydrates a small ion too weakly, so with few waters the separate reactants lie too high, by tens of kJ/mol where there are none, and the levels above them are too low. The barrier can still be much higher, with so little water to carry a proton or hydrate the group that leaves.", "Water's own path also runs in such a bath, so a barrier above water's doesn't mean that this etchant slows the step."], "members": [{"member": "Si(SiH₃)(OH)₂–SiH₃", "ωB97M-V": 13.7, "PBE0-D3(BJ)": 14.6, "r²SCAN-D4": 6.2, "LC-ωPBE-D3(BJ)": 18.7, "CCSD(T)": 20.2, "ωB97M-V in C-PCM": -2.9}, {"member": "Si(SiH₃)F₂–SiH₃", "ωB97M-V": 28.3, "PBE0-D3(BJ)": 29.4, "r²SCAN-D4": 26.9, "LC-ωPBE-D3(BJ)": 30.5, "CCSD(T)": 29.6, "ωB97M-V in C-PCM": 32.6}], "agreement": {"margin": 4.0, "all methods": {"on_each_member's_sign": {"agree": 1, "disagree": 0, "too_close_to_tell": 1}, "on_each_pair's_order": {"agree": 1, "disagree": 0}}, "PBE0-D3(BJ) against ωB97M-V": {"on_each_member's_sign": {"agree": 2, "disagree": 0}, "on_each_pair's_order": {"agree": 1, "disagree": 0}, "mean_difference": 1.0, "mean_absolute_difference_as_percent_of_the_mean_size": 4.8, "mean_absolute_difference_in_changes_between_members_as_percent_of_their_mean_size": 1.4}, "r²SCAN-D4 against ωB97M-V": {"on_each_member's_sign": {"agree": 2, "disagree": 0}, "on_each_pair's_order": {"agree": 1, "disagree": 0}, "mean_difference": -4.45, "mean_absolute_difference_as_percent_of_the_mean_size": 21.2, "mean_absolute_difference_in_changes_between_members_as_percent_of_their_mean_size": 41.8}, "LC-ωPBE-D3(BJ) against ωB97M-V": {"on_each_member's_sign": {"agree": 2, "disagree": 0}, "on_each_pair's_order": {"agree": 1, "disagree": 0}, "mean_difference": 3.6, "mean_absolute_difference_as_percent_of_the_mean_size": 17.1, "mean_absolute_difference_in_changes_between_members_as_percent_of_their_mean_size": 19.2}, "CCSD(T) against ωB97M-V": {"on_each_member's_sign": {"agree": 2, "disagree": 0}, "on_each_pair's_order": {"agree": 1, "disagree": 0}, "mean_difference": 3.9, "mean_absolute_difference_as_percent_of_the_mean_size": 18.6, "mean_absolute_difference_in_changes_between_members_as_percent_of_their_mean_size": 35.6}, "ωB97M-V in C-PCM against ωB97M-V": {"on_each_member's_sign": {"agree": 1, "disagree": 0, "too_close_to_tell": 1}, "on_each_pair's_order": {"agree": 1, "disagree": 0}, "mean_difference": -6.15, "mean_absolute_difference_as_percent_of_the_mean_size": 49.8, "mean_absolute_difference_in_changes_between_members_as_percent_of_their_mean_size": 143.2}}}]}